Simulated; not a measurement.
{"formula": "LiPaIr", "space_group": "P4/nmm", "property": "Bader charges", "method": {"name": "r²SCAN, with Bader's analysis of the density", "program": "our DFT code", "known_error": "In our tests on over 100 crystals, our DFT code's and VASP's mean charges of an element differed by 0.01 e in the median, and by about 0.3 e at most, in perchlorates, where our DFT code's match a calculation with all the electrons."}, "notes": ["A Bader charge is not an oxidation state: in a salt it's usually smaller, and in an alloy it also counts how the atoms share the space.", "Our own script averages the atoms' charges, and gives any maximum of the density on a bond between two like atoms of a non-metal or metalloid to those atoms.", "Electrons between the atoms, as in an electride, count as an atom's unless the density has a maximum there.", "The values leave out spin–orbit coupling.", "The remaining notes are on the crystal's structure and ground state.", "Few compounds of Pa have been made, so a missing competing phase is likelier than usual.", "DFT can miss strong correlation in the 5f bands of protactinium, so the real states at the Fermi level may be quite different."], "values": {"mean_charges_e": {"Li": 0.84, "Pa": 1.43, "Ir": -2.27}, "mean_basin_volumes_Å3": {"Li": 3.7, "Pa": 22.1, "Ir": 32.2}}, "structure": {"origin_choice": 2, "cell": {"a": 3.853, "c": 7.804}, "sites": [["Li", "2a", 0.75, 0.25, 0], ["Pa", "2c", 0.25, 0.25, 0.327], ["Ir", "2c", 0.25, 0.25, 0.7126]], "relaxed_in": "r²SCAN", "starting_structure": "a guess, made by putting other elements into another crystal's structure, and relaxing or resizing it with learned potentials"}, "ground_state": {"method": "r²SCAN", "program": "our DFT code", "energy_above_hull_meV_per_atom": 0, "magnetic_order": "none"}, "run_times": {"this_property": ["Our DFT code, r²SCAN single point with Bader charges (6 atoms, 810 k-points): 12 s on 4 vCPUs (AMD EPYC)."]}}